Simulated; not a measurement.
{"formula": "CuBeCr4S8", "space_group": "F-43m", "property": "Bader charges", "method": {"name": "r²SCAN, with Bader's analysis of the density", "program": "our DFT code", "known_error": "In our tests on over 100 crystals, our DFT code's and VASP's mean charges of an element differed by 0.01 e in the median, and by about 0.3 e at most, in perchlorates, where our DFT code's match a calculation with all the electrons."}, "notes": ["Sites are numbered by element in the order of the structure's list, and are given only where an element's atoms differ by 0.05 e or more.", "A Bader charge is not an oxidation state: in a salt it's usually smaller, and in an alloy it also counts how the atoms share the space.", "Our own script averages the atoms' charges, and gives any maximum of the density on a bond between two like atoms of a non-metal or metalloid to those atoms.", "Electrons between the atoms, as in an electride, count as an atom's unless the density has a maximum there.", "The remaining notes are on the crystal's structure and ground state.", "Without a U, r²SCAN can turn an insulating sulfide or selenide with moments into a metal, as r²SCAN did GaV₄S₈ in our tests, though most such metals had no gap in HSE06 either.", "r²SCAN can give a metal moments that are too large, or that the real one lacks, and can choose the wrong order."], "caution": "The crystal's structure or ground state is in some doubt; see the notes after the results.", "structure": {"cell": {"a": 9.778}, "sites": [["Cu", "4a", 0, 0, 0], ["Be", "4c", 0.25, 0.25, 0.25], ["Cr", "16e", 0.6256, 0.6256, 0.6256], ["S", "16e", 0.378, 0.378, 0.378], ["S", "16e", 0.8677, 0.8677, 0.8677]], "relaxed_in": "r²SCAN", "starting_structure": "a guess, made by putting other elements into another crystal's structure, and relaxing or resizing it with learned potentials"}, "values": {"mean_charges_e": {"Cu": 0.63, "Be": 1.67, "Cr": 1.41, "S": -0.99}, "charges_of_unlike_sites_e": {"S1": -1.12, "S2": -0.87}, "mean_basin_volumes_Å3": {"Cu": 13.2, "Be": 2.3, "Cr": 9.4, "S": 22.6}}, "ground_state": {"method": "r²SCAN", "program": "our DFT code", "energy_above_hull_meV_per_atom": 13, "magnetic_order": "ferromagnetic", "kind_of_order_is_decided_in_this_method": false}, "notes_on_the_results": {"notes": ["The remaining notes are on the crystal's structure and ground state.", "The magnetic order is undecided, since the lowest states are too close to rank with confidence.", "The ground state's Fermi level lies about 0.1 eV below a gap of about 0.8 eV, with 1 hole between them for every 14 atoms."]}, "run_times": {"this_property": ["Our DFT code, r²SCAN single point with Bader charges (14 atoms, 432 k-points, spin-polarised): 1.8 min on 4 vCPUs (Intel Xeon)."]}}